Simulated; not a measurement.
{"property": "how strain changes a point defect's energies", "host": "rock-salt MgO", "formula": "MgO", "defect": "Li on a site of Mg paired with an interstitial H", "symbol": "Li_Mg–H_i", "method": "Plane-wave PAW DFT, in a supercell of 160 sites with one k-point away from Γ, Gaussian smearing of 0.01 eV and no symmetry, at 0 K and without vibrations, dispersion or spin–orbit coupling. Each charge starts from its own lowest site, structure and spin, which a search of many sites, rebonded shapes and random moves had found in r²SCAN and HSE06, without strain and with an older build. HSE06 relaxed the atoms to 0.005 eV/Å without strain, and to 0.01 at each strain of the series. DD-r²SCAN and r²SCAN each moved the atoms again, without strain. Each method has its own lattice and elastic constants, and its cutoff's middle is 510 eV in HSE06, 570 eV in DD-r²SCAN and 570 eV in r²SCAN. DD-r²SCAN is a dielectric-dependent global hybrid on r²SCAN, whose 33.3% of exact exchange is the inverse of r²SCAN's optical permittivity. G₀W₀ gives only the slope of the host's gap, on r²SCAN's orbitals and lattice and among 6×6×6 k-points. Each relaxed cell was searched for lower electronic states. A strained one starts from the unstrained structure and magnetic order, so another form may come lower under strain. Dipoles come from the stress less the perfect supercell's, averaged over the defect's own symmetry.", "known_error": "Against measurements, and as a share of their mean size, HSE06 missed the volumes of 12 dopants in Si, Ge, GaAs and diamond by 20% on average, the pressure shifts of 16 levels in Si, Ge, GaAs and InP by 19%, and the traceless dipoles of 6 defects in Si and diamond by 26%, with every clear sign right. Most of those levels' shifts are largely the band's own. No other host was checked, and so no oxide or nitride.", "definitions": "Strain and stress are positive in tension. The conventional cell's a lies along x and its b in the plane of x and y, and tensors are listed as xx, yy, zz, yz, xz and xy. The elastic dipole is minus the formation energy's slope in the strain, with the atoms' chemical potentials fixed. The relaxation volume is that energy's slope in the pressure, where 1 Å³ is 6.24 meV/GPa. It's the crystal's change of volume at a fixed number of sites. An atom's listed neighbours are only its nearest, and may leave out bonds that are over about a tenth longer. Under biaxial strain the crystal is a film on the named plane with a free face, and under uniaxial stress a bar along the named direction with free sides, both by linear elasticity. Slopes are for the printed orientation under each equivalent plane or direction. The series takes at each sign the one that lowers the energy most, as if the defect could turn.", "notes": ["By the search it can also take the charge -2, at which it wasn't strained."], "host_crystal": {"space_group": "Fm-3m", "a_b_c_Å": {"HSE06": [4.202, 4.202, 4.202], "DD-r²SCAN": [4.166, 4.166, 4.166], "r²SCAN": [4.204, 4.204, 4.204]}, "volume_per_atom_Å3": {"HSE06": 9.27, "DD-r²SCAN": 9.04, "r²SCAN": 9.29}, "bulk_modulus_GPa": {"HSE06": 167, "DD-r²SCAN": 181, "r²SCAN": 167}, "elastic_constants_in_HSE06_GPa": {"C11": 306, "C12": 97, "C44": 155}, "band_gap_eV": {"HSE06": 6.55, "DD-r²SCAN": 8.94, "r²SCAN": 5.69}, "gap_under_pressure_meV_per_GPa": {"HSE06": 64.5, "DD-r²SCAN": 64.7, "r²SCAN": 61.2, "G₀W₀": 73.0}}, "states": [{"charge": 0, "net_spin_μB": 0, "structure_in_HSE06": {"point_group_within_0.1_Å": "m", "in_words": "One Li has 1 H at 1.74 Å, 1 O at 1.83 Å, 1 O at 2.00 Å, 2 O at 2.17 Å and 1 Mg at 2.61 Å, and lies 0.40 Å from a site of Mg, which in the perfect crystal has 6 neighbours at a mean 2.10 Å. One H lies between the sites, with 1 O at 0.97 Å.", "nearest_atoms_Å": ["Li 0.32 0.81 0.00", "H -0.32 -0.81 0.00", "O 0.13 -1.67 0.00", "O 0.16 2.64 0.00", "O 2.29 0.47 0.00", "O 0.15 0.45 -2.13", "O 0.15 0.45 2.13", "Mg 2.25 2.57 0.00"]}, "Bader_charges_and_volumes_in_HSE06": "Li +0.88 e and 2.8 Å³; H +0.55 e and 1.6 Å³; the perfect host's Mg +1.74 e and 4.5 Å³; the perfect host's O -1.74 e and 14.1 Å³", "elastic_dipole_eV": {"HSE06": [2.3, 2.5, 1.6, 0.0, 0.0, 3.3], "DD-r²SCAN": [2.3, 2.6, 1.5, 0.0, 0.0, 3.3], "r²SCAN": [2.3, 2.5, 1.5, 0.0, 0.0, 3.3]}, "relaxation_volume_Å3": {"HSE06": 2.1, "DD-r²SCAN": 1.9, "r²SCAN": 2.0}, "slopes_of_the_formation_energy": {"meV_per_%_of_biaxial_strain": {"(0 0 1)": {"HSE06": -38, "DD-r²SCAN": -40, "r²SCAN": -38}, "(0 1 0)": {"HSE06": -23, "DD-r²SCAN": -23, "r²SCAN": -22}, "(1 0 0)": {"HSE06": -26, "DD-r²SCAN": -27, "r²SCAN": -26}}, "meV_per_%_of_strain_under_uniaxial_stress": {"[1 1 0]": {"HSE06": -53, "DD-r²SCAN": -54, "r²SCAN": -53}, "[1 -1 0]": {"HSE06": 17, "DD-r²SCAN": 17, "r²SCAN": 17}, "[1 0 -1], [1 0 1]": {"HSE06": -11, "DD-r²SCAN": -11, "r²SCAN": -11}, "[0 1 1], [0 1 -1]": {"HSE06": -12, "DD-r²SCAN": -13, "r²SCAN": -12}}}}], "agreement_of_the_methods": "Each of the defect's volumes and slopes has 3 methods. Of the 8 that aren't close to zero, they agree on every sign, and their range is a median 4% of the largest size.", "series_in_HSE06": {"hydrostatic_pressure": {"volume_change_%": [-1.5, 0.0, 1.5], "pressure_GPa": [2.59, 0.0, -2.42], "band_gap_eV": [6.718, 6.554, 6.395], "charge_0": {"change_in_formation_energy_meV": [30, 0, -34], "mean_distance_from_Li_to_its_1_nearest_H_Å": [1.727, 1.744, 1.761], "mean_distance_from_H_to_its_1_nearest_O_Å": [0.969, 0.968, 0.967]}}, "biaxial_strain_on_(0 0 1)_unless_another_is_named": {"strain_%": [-2.0, -1.0, 0.0, 1.0, 2.0], "stress_GPa": [-7.76, -3.63, 0.0, 3.2, 6.02], "volume_change_per_unit_strain": 1.36, "band_gap_eV": [6.792, 6.671, 6.554, 6.392, 6.232], "charge_0": {"plane": ["(0 1 0)", "(0 1 0)", null, "(0 0 1)", "(0 0 1)"], "change_in_formation_energy_meV": [28, 19, 0, -42, -90], "mean_distance_from_Li_to_its_1_nearest_H_Å": [1.734, 1.738, 1.744, 1.771, 1.798], "mean_distance_from_H_to_its_1_nearest_O_Å": [0.967, 0.967, 0.968, 0.967, 0.966]}}, "uniaxial_stress_along_[1 1 0]_unless_another_is_named": {"strain_%": [-1.0, 0.0, 1.0], "stress_GPa": [-3.36, 0.0, 3.15], "volume_change_per_unit_strain": 0.65, "band_gap_eV": [6.59, 6.554, 6.438], "charge_0": {"direction": ["[1 -1 0]", null, "[1 1 0]"], "change_in_formation_energy_meV": [-20, 0, -54], "mean_distance_from_Li_to_its_1_nearest_H_Å": [1.74, 1.744, 1.766], "mean_distance_from_H_to_its_1_nearest_O_Å": [0.971, 0.968, 0.97]}}}, "run_times": ["HSE06 relaxation and search for lower states of the perfect supercell, in the DFT code (160 atoms): 27 s on one H100.", "HSE06 relaxation and search for lower states, in the DFT code (161 atoms): 34 s on one H100.", "HSE06 relaxations and searches for lower states under strain of the perfect supercell, in the DFT code (160 atoms): 40 s on one H100.", "HSE06 relaxations and searches for lower states under strain of the perfect supercell, in the DFT code, 4 runs (160 atoms): 38 to 82 s each on one H200.", "HSE06 relaxations and searches for lower states under strain, in the DFT code (161 atoms): 187 s on one H100.", "DD-r²SCAN relaxation and search for lower states of the perfect supercell, in the DFT code (160 atoms): 33 s on one H200.", "DD-r²SCAN relaxation and search for lower states, in the DFT code (161 atoms): 36 s on one H100.", "r²SCAN relaxation and search for lower states of the perfect supercell, in the DFT code (160 atoms): 104 s on 8 vCPUs (AMD EPYC).", "r²SCAN relaxation and search for lower states, in the DFT code (161 atoms): 110 s on 8 vCPUs (Intel Xeon)."]}